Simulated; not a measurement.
{"material": "P-42₁m AgYTe₂(100) on R-3c Ga₂O₃(10-11)", "family": "junctions of semiconductors and insulators", "design": {"substrate": "Ga2O3 R-3c", "film": "AgYTe2", "fit": 1}, "method": "One abrupt interface between two stoichiometric slabs in vacuum, at 0 K, with the film strained to the substrate. Indices are on the axes of each space group's standard setting. Each crystal was relaxed beforehand in r²SCAN+rVV10 in VASP. The learned potential PET-MAD ranked its faces and endings, and with D3 chose the arrangement, and but for magnetic metals and some other magnets set the film's thinning and inner displacements and each slab's far face, which DFT holds as they are. r²SCAN+rVV10 in our DFT code (PAW, 480 eV, dipole correction) relaxed up to 6 Å on each side of the interface, and the same atoms of each slab alone, for up to three pairs of endings. The values are those of the pair with the highest work of separation less the cost of its two cuts, which is the potential's less what the bare slabs gain in DFT. Band edges are those of the unstrained bulk crystals in HSE06, plus any spin–orbit shift from r²SCAN in VASP, lined up by the atoms' potentials in each slab's middle, and followed to the interface along any field there.", "check_against_measurements": {"summary": "The valence offsets were compared with published measurements on 103 pairs, whatever face was measured, and the conduction offsets on 40, many of them derived from measured gaps. They were 0.91 and 0.93 eV off (root mean square). Half of the valence offsets were within 0.38 eV, but 19 missed by over 1 eV, and the worst by 3.9 eV. Sorted afterwards, those with a face that is said to be made neutral by a partly filled plane, or with a warning of a field, did no better than predicting no change, and those with a gap of over 6 eV were about 1.2 eV off. The work and the dipole are unchecked. About a fifth of the library was added after this comparison: most of its magnets, ordered alloys and semimetals, every crystal of over 24 atoms, and those with Pr, Nd or a noble gas.", "properties": {"valence offset": {"bar": "missed, with a mean error in a change of 0.92 eV, against a bar of 0.35 and 1.76 for predicting no change", "least_change_taken_as_resolved": "0.95 eV"}, "conduction offset": {"bar": "missed, with a mean error in a change of 0.70 eV, against a bar of 0.35 and 1.42 for predicting no change", "least_change_taken_as_resolved": "0.95 eV"}}}, "known_limit": "Our DFT code often warns that a k-mesh, which is shifted off Γ, lacks the crystal's symmetry. For 107 bulk crystals with that warning, the HSE06 gaps were within 0.1 eV of VASP's. Its effect on the slabs is untested.", "warnings": ["Nothing tests how far the two crystals would react in time, or whether this interface could be grown. Other faces, endings or oxygen contents can give very different values."], "caution": "Some of these results are doubtful; see the notes after them.", "substrate": {"formula": "Ga2O3", "space_group": "R-3c", "lattice_lengths_A": [4.985, 4.985, 13.421], "face": "(10-11)", "cells_in_the_ending": 1, "outer_planes_before_relaxing": "O, Ga at 0.4 Å, O at 0.8 Å, Ga at 1.2 Å", "on_the_relaxed_bare_face": "each element's outermost atom lies at a depth of 0.0 Å for O and 0.7 Å for Ga", "hse06_gap_eV": 4.63, "r2scan_rvv10_gap_without_spin_orbit_coupling_eV": 3.53, "spin_orbit_coupling_included": true, "bare_ionisation_energy_eV": 9.11, "bare_electron_affinity_eV": 4.48}, "film": {"formula": "AgYTe2", "space_group": "P-42_1m", "lattice_lengths_A": [7.124, 7.124, 4.634], "face": "(100)", "cells_in_the_ending": 1, "outer_planes_before_relaxing": "Te, AgY at 1.4 Å, Te at 2.9 Å", "on_the_relaxed_bare_face": "each element's outermost atom lies at a depth of 0.0 Å for Te, 1.6 Å for Y and 2.0 Å for Ag", "note": "The lattice lengths are the unstrained crystal's, and the bare levels the strained film's.", "hse06_gap_eV": 1.44, "r2scan_rvv10_gap_without_spin_orbit_coupling_eV": 1.08, "spin_orbit_coupling_included": true, "bare_ionisation_energy_eV": 5.87, "bare_electron_affinity_eV": 4.43}, "fit": "2 cells of AgYTe₂(100) on 3 of Ga₂O₃(10-11), with [01-1] along [2-31-1], in 70.3 Å² and 191 atoms; the film is strained by +5.0% and +1.4% in the plane and −2.9% along its normal", "values": {"valence_offset_eV": 3.93, "conduction_offset_eV": 0.73, "work_of_separation_J_per_m2": 1.1, "shortest_distance_across_A": 2.11, "interface_dipole_eV": 0.69, "alignment": "staggered (type II), with the lower conduction edge in Ga₂O₃ and the higher valence edge in AgYTe₂"}, "standard_errors": {}, "definitions": {"valence_offset_eV": "The film's valence edge less the substrate's.", "conduction_offset_eV": "The film's conduction edge less the substrate's.", "work_of_separation_J_per_m2": "The energy to part the interface into two relaxed slabs, with the film still strained.", "shortest_distance_across_A": "The shortest distance between an atom of the substrate and one of the film.", "interface_dipole_eV": "How far joining raises the film's levels against the substrate's, from where a common vacuum level puts them."}, "search": ["the learned potential PET-MAD, with D3's dispersion, relaxed 32 placings, and has a work of separation of 1.12 J/m² for this one", "Ga₂O₃ ends, before relaxing and in one cell of its face, in O, Ga at 0.4 Å, O at 0.8 Å, Ga at 1.2 Å", "AgYTe₂ ends, before relaxing and in one cell of its face, in Te, AgY at 1.4 Å, Te at 2.9 Å"], "other_endings": [], "bonding": "shortest distance across 2.11 Å (Y–O, the film's atom first); contacts within 1.17 times their covalent radii and 0.7 Å of both atoms' shortest: Y–O 4.3 per nm² at 2.11–2.23 Å, Te–Ga 2.8 per nm² at 2.50–2.56 Å", "structure": {"cell_A": [[-7.478, -4.7, 0.0], [7.478, -4.7, 0.0], [0.0, 0.0, 57.6]], "symbols": "O Ga O Ga O O Ga O Ga O O Ga O Ga O O Ga O Ga O O Ga O Ga O O Ga O Ga O O Ga O Ga O O Ga O Ga O O Ga O Ga O O Ga O Ga O O Ga O Ga O O Ga O Ga O O Ga O Ga O O Ga O Ga O O Ga O Ga O O Ga O Ga O O Ga O Ga O O Ga O Ga O O Ga O Ga O O Ga O Ga O O Ga O Ga O O Ga O Ga O O Ga O Ga O O Ga O Ga O O Ga O Ga O O Ga O Ga O O Ga O Ga O Te Ag Y Te Te Ag Y Te Te Ag Y Te Te Ag Y Te Te Ag Y Te Te Ag Y Te Te Ag Y Te Te Ag Y Te Te Ag Y Te Te Ag Y Te Te Ag Y Te Te Ag Y Te Te Ag Y Te Te Ag Y Te", "substrate_atoms": 135, "positions_from_the_learned_potential_A": [[6.02, -4.87, 7.27], [0.05, -0.77, 8.02], [3.79, -6.83, 8.13], [0.3, -3.73, 8.48], [-1.53, -3.97, 8.77], [-0.79, -1.55, 9.58], [-2.47, -2.38, 9.68], [1.09, -3.75, 10.24], [-0.0, -0.41, 10.83], [4.25, -5.82, 11.02], [-1.72, -3.38, 11.49], [0.01, -4.1, 11.84], [-1.01, -0.76, 12.36], [-2.49, -2.12, 12.74], [0.76, -2.86, 13.11], [4.23, -5.07, 13.55], [0.0, -1.12, 13.93], [-1.51, -2.46, 14.36], [0.0, -3.81, 14.79], [1.74, -4.55, 15.17], [0.76, -2.06, 15.61], [-2.49, -2.81, 15.98], [-0.98, -4.15, 16.41], [0.0, -0.8, 16.85], [-1.74, -1.54, 17.22], [1.74, -3.75, 17.66], [0.0, -4.49, 18.04], [3.47, -5.84, 18.47], [-2.49, -2.48, 18.9], [-0.76, -3.23, 19.28], [5.74, -5.44, 19.72], [-0.0, -1.48, 20.06], [-3.46, -2.82, 20.54], [-0.06, -4.19, 20.92], [3.26, -4.94, 21.37], [-0.73, -2.42, 21.78], [-2.49, -3.12, 22.17], [0.97, -4.58, 22.51], [0.19, -1.16, 22.97], [4.23, -6.59, 23.41], [-1.69, -4.17, 23.6], [5.1, -5.0, 24.22], [-1.27, -1.66, 25.18], [-2.07, -3.33, 25.24], [-0.7, -4.54, 25.85], [-3.95, -4.87, 7.27], [-2.44, -5.47, 8.02], [1.29, -2.14, 8.13], [5.28, -3.73, 8.48], [3.45, -3.97, 8.77], [-3.28, -6.25, 9.58], [2.52, -2.38, 9.68], [-1.4, -8.45, 10.24], [-2.5, -5.11, 10.83], [1.75, -1.12, 11.02], [3.27, -3.38, 11.49], [4.99, -4.1, 11.84], [-3.5, -5.46, 12.36], [2.49, -2.12, 12.74], [-1.74, -7.56, 13.11], [-5.74, -5.07, 13.55], [-2.49, -5.82, 13.93], [3.47, -2.46, 14.36], [4.99, -3.81, 14.79], [6.72, -4.55, 15.17], [-1.74, -6.76, 15.61], [2.49, -2.81, 15.98], [4.01, -4.15, 16.41], [-2.49, -5.49, 16.85], [-4.23, -6.24, 17.22], [-0.76, -8.45, 17.66], [4.99, -4.49, 18.04], [0.98, -1.14, 18.47], [2.49, -2.48, 18.9], [4.23, -3.23, 19.28], [-4.23, -5.44, 19.72], [-2.51, -6.2, 20.03], [1.49, -2.83, 20.5], [4.99, -4.2, 20.97], [-6.67, -4.91, 21.34], [-3.27, -7.22, 21.79], [2.45, -3.25, 22.06], [6.12, -4.59, 22.66], [-2.56, -5.9, 22.96], [1.63, -2.23, 23.43], [3.37, -4.24, 24.0], [-4.62, -4.51, 24.37], [-3.57, -6.09, 24.57], [2.72, -2.76, 24.91], [5.93, -3.85, 25.54], [1.04, -4.87, 7.27], [2.55, -5.47, 8.02], [-1.2, -6.83, 8.13], [-4.69, -3.73, 8.48], [0.96, -8.67, 8.77], [1.71, -6.25, 9.58], [0.03, -7.08, 9.68], [-3.9, -3.75, 10.24], [2.49, -5.11, 10.83], [-0.74, -5.82, 11.02], [0.78, -8.08, 11.49], [-4.98, -4.1, 11.84], [1.49, -5.46, 12.36], [0.0, -6.82, 12.74], [-4.23, -2.86, 13.11], [-0.76, -5.07, 13.55], [2.49, -5.82, 13.93], [0.98, -7.16, 14.36], [-4.99, -3.81, 14.79], [-3.25, -4.55, 15.17], [3.25, -6.76, 15.61], [0.0, -7.5, 15.98], [-5.97, -4.15, 16.41], [2.49, -5.49, 16.85], [0.76, -6.24, 17.22], [-3.25, -3.75, 17.66], [-4.99, -4.49, 18.04], [-1.51, -5.84, 18.47], [0.0, -7.18, 18.9], [1.74, -7.93, 19.28], [0.76, -5.44, 19.72], [2.5, -6.17, 20.07], [-1.0, -7.58, 20.53], [-4.95, -4.15, 20.94], [-1.75, -5.0, 21.28], [1.72, -7.15, 21.81], [-0.01, -7.83, 22.08], [-4.0, -4.47, 22.56], [2.51, -5.9, 23.09], [-0.84, -6.73, 23.45], [-6.49, -4.39, 24.12], [-0.03, -5.0, 24.07], [1.36, -6.16, 24.57], [0.1, -7.64, 25.03], [-3.79, -3.61, 25.72], [-1.96, -7.36, 50.33], [3.66, -6.95, 48.38], [6.59, -5.03, 48.78], [0.96, -7.35, 47.58], [4.65, -4.94, 46.55], [-0.55, -1.54, 45.32], [3.0, -2.55, 45.27], [-5.93, -4.91, 43.92], [-2.18, -7.5, 43.24], [3.06, -6.22, 41.86], [-0.67, -0.5, 41.84], [0.83, -7.5, 40.46], [4.55, -4.92, 39.78], [-0.68, -1.5, 38.4], [3.05, -2.52, 38.38], [-5.93, -4.91, 37.0], [-2.18, -7.5, 36.32], [3.06, -6.22, 34.94], [-0.67, -0.5, 34.92], [0.83, -7.5, 33.54], [4.55, -4.92, 32.86], [-0.87, -1.6, 31.52], [3.06, -2.47, 31.4], [-6.12, -4.95, 30.32], [-2.26, -7.1, 29.19], [3.9, -4.86, 28.98], [-0.77, -0.52, 27.03], [1.11, -7.58, 27.41], [-1.96, -2.66, 50.33], [-3.82, -6.95, 48.38], [-0.89, -5.03, 48.78], [0.96, -2.65, 47.58], [-2.83, -4.94, 46.55], [-0.55, -6.24, 45.32], [3.0, -7.25, 45.27], [1.55, -4.91, 43.92], [-2.18, -2.8, 43.24], [-4.42, -6.22, 41.86], [-0.67, -5.2, 41.84], [0.83, -2.8, 40.46], [-2.92, -4.92, 39.78], [-0.68, -6.2, 38.4], [3.05, -7.22, 38.38], [1.55, -4.91, 37.0], [-2.18, -2.8, 36.32], [-4.42, -6.22, 34.94], [-0.67, -5.2, 34.92], [0.83, -2.8, 33.54], [-2.92, -4.92, 32.86], [-0.84, -6.4, 31.53], [3.04, -7.35, 31.38], [1.47, -4.92, 30.36], [-2.22, -2.64, 29.05], [-4.09, -4.88, 28.15], [-0.33, -4.99, 27.87], [1.75, -2.53, 27.21]], "relaxed_positions_A": [[6.02, -4.87, 7.27], [0.05, -0.77, 8.02], [3.79, -6.83, 8.13], [0.3, -3.73, 8.48], [-1.53, -3.97, 8.77], [-0.79, -1.55, 9.58], [-2.47, -2.38, 9.68], [1.09, -3.75, 10.24], [-0.0, -0.41, 10.83], [4.25, -5.82, 11.02], [-1.72, -3.38, 11.49], [0.01, -4.1, 11.84], [-1.01, -0.76, 12.36], [-2.49, -2.12, 12.74], [0.76, -2.86, 13.11], [4.23, -5.07, 13.55], [0.0, -1.12, 13.93], [-1.51, -2.46, 14.36], [0.0, -3.81, 14.79], [1.74, -4.55, 15.17], [0.76, -2.06, 15.61], [-2.49, -2.81, 15.98], [-0.98, -4.15, 16.41], [0.0, -0.8, 16.85], [-1.74, -1.54, 17.22], [1.74, -3.75, 17.66], [0.0, -4.49, 18.04], [3.47, -5.84, 18.47], [-2.49, -2.48, 18.9], [-0.76, -3.23, 19.28], [5.74, -5.44, 19.72], [0.0, -1.49, 20.07], [-3.47, -2.8, 20.52], [-0.04, -4.19, 20.95], [3.26, -4.91, 21.34], [-0.73, -2.4, 21.76], [-2.49, -3.09, 22.17], [0.98, -4.57, 22.52], [0.21, -1.12, 22.9], [4.25, -6.52, 23.33], [-1.68, -4.12, 23.63], [5.09, -5.0, 24.27], [-1.48, -1.65, 25.38], [-2.12, -3.37, 25.32], [-0.75, -4.59, 25.86], [-3.95, -4.87, 7.27], [-2.44, -5.47, 8.02], [1.29, -2.14, 8.13], [5.28, -3.73, 8.48], [3.45, -3.97, 8.77], [-3.28, -6.25, 9.58], [2.52, -2.38, 9.68], [-1.4, -8.45, 10.24], [-2.5, -5.11, 10.83], [1.75, -1.12, 11.02], [3.27, -3.38, 11.49], [4.99, -4.1, 11.84], [-3.5, -5.46, 12.36], [2.49, -2.12, 12.74], [-1.74, -7.56, 13.11], [-5.74, -5.07, 13.55], [-2.49, -5.82, 13.93], [3.47, -2.46, 14.36], [4.99, -3.81, 14.79], [6.72, -4.55, 15.17], [-1.74, -6.76, 15.61], [2.49, -2.81, 15.98], [4.01, -4.15, 16.41], [-2.49, -5.49, 16.85], [-4.23, -6.24, 17.22], [-0.76, -8.45, 17.66], [4.99, -4.49, 18.04], [0.98, -1.14, 18.47], [2.49, -2.48, 18.9], [4.23, -3.23, 19.28], [-4.23, -5.44, 19.72], [-2.51, -6.2, 20.07], [1.5, -2.83, 20.5], [5.01, -4.21, 21.0], [-6.67, -4.91, 21.31], [-3.27, -7.19, 21.78], [2.46, -3.25, 22.09], [6.12, -4.57, 22.66], [-2.55, -5.88, 22.99], [1.63, -2.18, 23.42], [3.37, -4.2, 23.98], [-4.67, -4.51, 24.34], [-3.58, -6.08, 24.56], [2.69, -2.74, 24.94], [5.96, -3.84, 25.52], [1.04, -4.87, 7.27], [2.55, -5.47, 8.02], [-1.2, -6.83, 8.13], [-4.69, -3.73, 8.48], [0.96, -8.67, 8.77], [1.71, -6.25, 9.58], [0.03, -7.08, 9.68], [-3.9, -3.75, 10.24], [2.49, -5.11, 10.83], [-0.74, -5.82, 11.02], [0.78, -8.08, 11.49], [-4.98, -4.1, 11.84], [1.49, -5.46, 12.36], [0.0, -6.82, 12.74], [-4.23, -2.86, 13.11], [-0.76, -5.07, 13.55], [2.49, -5.82, 13.93], [0.98, -7.16, 14.36], [-4.99, -3.81, 14.79], [-3.25, -4.55, 15.17], [3.25, -6.76, 15.61], [0.0, -7.5, 15.98], [-5.97, -4.15, 16.41], [2.49, -5.49, 16.85], [0.76, -6.24, 17.22], [-3.25, -3.75, 17.66], [-4.99, -4.49, 18.04], [-1.51, -5.84, 18.47], [0.0, -7.18, 18.9], [1.74, -7.93, 19.28], [0.76, -5.44, 19.72], [2.5, -6.16, 20.1], [-0.99, -7.56, 20.53], [-4.95, -4.14, 20.94], [-1.75, -4.97, 21.28], [1.73, -7.14, 21.8], [-0.01, -7.81, 22.12], [-3.99, -4.46, 22.55], [2.51, -5.89, 23.12], [-0.84, -6.7, 23.44], [-6.52, -4.31, 24.0], [-0.03, -4.98, 24.11], [1.36, -6.15, 24.58], [0.11, -7.64, 25.08], [-3.88, -3.53, 25.61], [-2.05, -7.43, 50.4], [3.56, -7.02, 48.45], [6.49, -5.1, 48.85], [0.87, -7.41, 47.65], [4.56, -5.01, 46.62], [-0.64, -1.61, 45.39], [2.91, -2.62, 45.34], [-6.02, -4.98, 43.99], [-2.27, -7.56, 43.31], [2.96, -6.29, 41.93], [-0.77, -0.57, 41.91], [0.73, -7.57, 40.53], [4.46, -4.99, 39.85], [-0.77, -1.56, 38.47], [2.96, -2.59, 38.46], [-6.02, -4.98, 37.07], [-2.27, -7.56, 36.39], [2.96, -6.29, 35.01], [-0.77, -0.57, 34.99], [0.73, -7.57, 33.61], [4.46, -4.99, 32.93], [-1.03, -1.79, 31.62], [2.95, -2.54, 31.47], [-6.29, -5.03, 30.37], [-2.26, -7.26, 29.28], [3.95, -5.02, 29.23], [-0.86, -0.47, 27.17], [1.16, -7.61, 27.41], [-2.05, -2.73, 50.4], [-3.92, -7.02, 48.45], [-0.99, -5.1, 48.85], [0.87, -2.72, 47.65], [-2.92, -5.01, 46.62], [-0.64, -6.31, 45.39], [2.91, -7.32, 45.34], [1.46, -4.98, 43.99], [-2.27, -2.86, 43.31], [-4.51, -6.29, 41.93], [-0.77, -5.26, 41.91], [0.73, -2.87, 40.53], [-3.02, -4.99, 39.85], [-0.77, -6.26, 38.47], [2.96, -7.28, 38.46], [1.46, -4.98, 37.07], [-2.27, -2.86, 36.39], [-4.51, -6.29, 35.01], [-0.77, -5.26, 34.99], [0.73, -2.87, 33.61], [-3.02, -4.99, 32.93], [-0.92, -6.48, 31.63], [2.92, -7.44, 31.46], [1.43, -4.99, 30.37], [-2.24, -2.78, 29.12], [-4.01, -5.07, 28.75], [-0.35, -5.06, 27.89], [1.67, -2.51, 27.21]], "largest_force_eV_per_A": 0.054}, "notes_on_the_results": {"warnings": ["The joined cell has rearranged, moving an atom of O in Ga₂O₃ by 1.9 Å and an atom of Ag in AgYTe₂ by 2.0 Å, and another search could end elsewhere."]}, "run_times": ["structure search with the learned potential PET-MAD and D3 (191 atoms): 682 s on 16 vCPUs (AMD EPYC).", "r²SCAN+rVV10 potentials and edges of a bulk crystal in our DFT code, 2 runs (8 to 10 atoms): 5 to 6 s each on 16 vCPUs (AMD EPYC).", "HSE06 band edges of a bulk crystal in our DFT code, 2 runs (8 to 10 atoms): 7 to 19 s each on 16 vCPUs (AMD EPYC).", "r²SCAN+rVV10 relaxation of a slab in our DFT code, 3 runs (56 to 191 atoms): 50 to 937 s each on 16 vCPUs (AMD EPYC).", "r²SCAN+rVV10 single point of a slab in our DFT code (191 atoms): 353 s on 60 vCPUs (AMD EPYC).", "r²SCAN+rVV10 single point of a slab in our DFT code, 2 runs (56 to 135 atoms): 68 to 117 s each on 16 vCPUs (AMD EPYC)."]}